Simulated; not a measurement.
{"material": "Amm2 BaTiO₃(010) on P-4m2 AlInP₂(100) [zincblende (110)]", "family": "junctions of semiconductors and insulators", "design": {"substrate": "AlInP2", "film": "BaTiO3 Amm2", "fit": 1}, "method": "One abrupt interface between two stoichiometric slabs in vacuum, at 0 K, with the film strained to the substrate. Indices are on the axes of each space group's standard setting. Each crystal was relaxed beforehand in r²SCAN+rVV10 in VASP. The learned potential PET-MAD ranked its faces and endings, and with D3 chose the arrangement, and but for magnetic metals and some other magnets set the film's thinning and inner displacements and each slab's far face, which DFT holds as they are. r²SCAN+rVV10 in our DFT code (PAW, 480 eV, dipole correction) relaxed up to 6 Å on each side of the interface, and the same atoms of each slab alone, for up to three pairs of endings. The values are those of the pair with the highest work of separation less the cost of its two cuts, which is the potential's less what the bare slabs gain in DFT. Band edges are those of the unstrained bulk crystals in HSE06, plus any spin–orbit shift from r²SCAN in VASP, lined up by the atoms' potentials in each slab's middle, and followed to the interface along any field there.", "check_against_measurements": {"summary": "The valence offsets were compared with published measurements on 103 pairs, whatever face was measured, and the conduction offsets on 40, many of them derived from measured gaps. They were 0.91 and 0.93 eV off (root mean square). Half of the valence offsets were within 0.38 eV, but 19 missed by over 1 eV, and the worst by 3.9 eV. Sorted afterwards, those with a face that is said to be made neutral by a partly filled plane, or with a warning of a field, did no better than predicting no change, and those with a gap of over 6 eV were about 1.2 eV off. The work and the dipole are unchecked. About a fifth of the library was added after this comparison: most of its magnets, ordered alloys and semimetals, every crystal of over 24 atoms, and those with Pr, Nd or a noble gas.", "properties": {"valence offset": {"bar": "missed, with a mean error in a change of 0.92 eV, against a bar of 0.35 and 1.76 for predicting no change", "least_change_taken_as_resolved": "0.95 eV"}, "conduction offset": {"bar": "missed, with a mean error in a change of 0.70 eV, against a bar of 0.35 and 1.42 for predicting no change", "least_change_taken_as_resolved": "0.95 eV"}}}, "warnings": ["Under this face, AlInP₂'s ordered cell has planes with unlike shares of In and Al, where a random alloy's are alike. So its bare levels and the values belong to this ordering and ending, and needn't be the alloy's.", "AlInP₂ is a small ordered cell, which stands for a crystal whose mixed atoms are usually disordered. Its gap and band edges may differ from a random one's by a few tenths of an eV.", "Nothing tests how far the two crystals would react in time, or whether this interface could be grown. Other faces, endings or oxygen contents can give very different values."], "caution": "Some of these results are doubtful; see the notes after them.", "substrate": {"formula": "AlInP2", "space_group": "P-4m2", "lattice_lengths_A": [4.0, 4.0, 5.688], "face": "(100)", "cells_in_the_ending": 1, "outer_planes_before_relaxing": "AlP, InP at 2.0 Å", "on_the_relaxed_bare_face": "each element's outermost atom lies at a depth of 0.0 Å for P, 0.7 Å for Al and 2.1 Å for In", "hse06_gap_eV": 2.19, "r2scan_rvv10_gap_without_spin_orbit_coupling_eV": 1.84, "spin_orbit_coupling_included": true, "bare_ionisation_energy_eV": 5.96, "bare_electron_affinity_eV": 3.77}, "film": {"formula": "BaTiO3", "space_group": "Amm2", "lattice_lengths_A": [3.972, 5.668, 5.683], "face": "(010)", "cells_in_the_ending": 1, "outer_planes_before_relaxing": "O, BaTiO at 1.4 Å, O₂ at 2.8 Å (the cut goes through a plane of O₂, and leaves it partly filled, with O)", "on_the_relaxed_bare_face": "each element's outermost atom lies at a depth of 0.0 Å for O, 1.0 Å for Ba and 1.2 Å for Ti", "note": "The lattice lengths are the unstrained crystal's, and the bare levels the strained film's.", "hse06_gap_eV": 3.52, "r2scan_rvv10_gap_without_spin_orbit_coupling_eV": 2.44, "spin_orbit_coupling_included": true, "bare_ionisation_energy_eV": 6.94, "bare_electron_affinity_eV": 3.42}, "fit": "1 cell of BaTiO₃(010) on 1 of AlInP₂(100), with [100] along [010], in 22.7 Å² and 55 atoms; the film is strained by +0.7% and +0.1% in the plane and +0.3% along its normal", "values": {"valence_offset_eV": -3.4, "conduction_offset_eV": -2.07, "work_of_separation_J_per_m2": 1.66, "shortest_distance_across_A": 1.83, "interface_dipole_eV": -2.42, "alignment": "staggered (type II), with the lower conduction edge in BaTiO₃ and the higher valence edge in AlInP₂"}, "standard_errors": {"valence_offset_eV": 0.2, "conduction_offset_eV": 0.2, "interface_dipole_eV": 0.2}, "definitions": {"valence_offset_eV": "The film's valence edge less the substrate's.", "conduction_offset_eV": "The film's conduction edge less the substrate's.", "work_of_separation_J_per_m2": "The energy to part the interface into two relaxed slabs, with the film still strained.", "shortest_distance_across_A": "The shortest distance between an atom of the substrate and one of the film.", "interface_dipole_eV": "How far joining raises the film's levels against the substrate's, from where a common vacuum level puts them.", "standard_errors": "Rough allowances for tied endings, a field in a slab, charge in r²SCAN's bands or a semimetal's gap on the k-mesh. They aren't statistical, and leave out the method's own error."}, "search": ["the learned potential PET-MAD, with D3's dispersion, relaxed 32 placings of 2 pairs of endings, and has a work of separation of 1.76 J/m² for this one", "AlInP₂ ends, before relaxing and in one cell of its face, in AlP, InP at 2.0 Å", "BaTiO₃ ends, before relaxing and in one cell of its face, in O, BaTiO at 1.4 Å, O₂ at 2.8 Å (the cut goes through a plane of O₂, and leaves it partly filled, with O)", "AlInP₂'s indices are on its ordered cell's axes, and its (100) is the (110) face of its parent zincblende"], "other_endings": ["in the same DFT with AlInP₂ ending in InP, AlP at 2.0 Å, which ranks 0.50 J/m² behind: valence offset −3.05 eV, conduction offset −1.72 eV, dipole −1.89 eV and work of separation 1.16 J/m², with a bare ionisation energy of 5.78 eV for AlInP₂ and O–In nearest across (its joined cell's furthest atom, of Ba, moved 0.25 Å; less sure, for charge in r²SCAN's own bands)"], "bonding": "shortest distance across 1.83 Å (O–Al, the film's atom first); contacts within 1.17 times their covalent radii and 0.7 Å of both atoms' shortest: O–Al 4.4 per nm² at 1.83 Å, Ba–P 4.4 per nm² at 3.15 Å", "structure": {"cell_A": [[4.0, 0.0, 0.0], [0.0, 5.688, 0.0], [0.0, 0.0, 53.76]], "symbols": "In P Al P In P Al P In P Al P In P Al P In P Al P O Ba Ti O O O Ba Ti O O O Ba Ti O O O Ba Ti O O O Ba Ti O O O Ba Ti O O O Ba Ti O O", "substrate_atoms": 20, "positions_from_the_learned_potential_A": [[3.99, 5.27, 7.87], [1.99, 3.94, 7.29], [2.0, 2.82, 9.38], [4.0, 1.53, 9.42], [0.0, 5.67, 11.47], [2.0, 4.11, 11.42], [2.0, 2.84, 13.43], [0.0, 1.55, 13.43], [0.0, 0.0, 15.43], [2.0, 4.14, 15.43], [2.0, 2.84, 17.43], [0.0, 1.55, 17.43], [0.0, 0.0, 19.43], [2.0, 4.14, 19.43], [2.0, 2.84, 21.44], [4.0, 1.54, 21.42], [3.99, 0.02, 23.47], [1.99, 4.15, 23.4], [1.98, 2.77, 25.34], [3.99, 1.49, 25.47], [1.88, 4.04, 46.47], [3.89, 5.46, 45.43], [1.89, 2.84, 45.23], [3.88, 2.46, 45.31], [1.88, 3.95, 43.81], [1.88, 1.03, 43.95], [3.89, 2.61, 42.44], [1.89, 5.56, 42.5], [3.88, 5.41, 42.5], [1.88, 1.1, 41.08], [1.88, 3.94, 41.04], [3.88, 5.49, 39.64], [1.88, 2.73, 39.64], [3.88, 2.56, 39.64], [1.88, 3.94, 38.24], [1.88, 1.1, 38.2], [3.88, 2.65, 36.8], [1.88, 5.58, 36.8], [3.88, 5.41, 36.8], [1.88, 1.1, 35.39], [1.88, 3.94, 35.35], [3.88, 5.49, 33.95], [1.88, 2.73, 33.95], [3.88, 2.56, 33.95], [1.9, 3.98, 32.54], [1.9, 1.12, 32.43], [3.86, 2.6, 31.19], [1.8, 5.52, 31.09], [3.95, 5.4, 31.08], [1.94, 0.98, 29.56], [1.91, 3.94, 29.72], [3.87, 5.31, 28.07], [1.79, 2.64, 28.48], [3.96, 2.48, 28.48], [1.96, 3.66, 26.92]], "relaxed_positions_A": [[3.99, 5.27, 7.87], [1.99, 3.94, 7.29], [2.0, 2.82, 9.38], [4.0, 1.53, 9.42], [0.0, 5.67, 11.47], [2.0, 4.11, 11.42], [2.0, 2.84, 13.43], [0.0, 1.55, 13.43], [0.0, 0.0, 15.43], [2.0, 4.14, 15.43], [2.0, 2.84, 17.43], [0.0, 1.55, 17.43], [0.0, 0.0, 19.43], [2.0, 4.14, 19.43], [2.01, 2.85, 21.44], [4.0, 1.55, 21.44], [4.01, 0.03, 23.47], [2.01, 4.16, 23.42], [2.01, 2.8, 25.35], [4.02, 1.5, 25.52], [1.87, 4.02, 46.46], [3.88, 5.43, 45.41], [1.88, 2.81, 45.21], [3.87, 2.43, 45.29], [1.87, 3.92, 43.79], [1.87, 1.0, 43.94], [3.88, 2.58, 42.42], [1.88, 5.53, 42.49], [3.87, 5.38, 42.48], [1.87, 1.07, 41.07], [1.87, 3.91, 41.02], [3.87, 5.46, 39.62], [1.87, 2.71, 39.62], [3.87, 2.53, 39.62], [1.87, 3.91, 38.22], [1.87, 1.07, 38.18], [3.87, 2.62, 36.78], [1.87, 5.55, 36.78], [3.87, 5.38, 36.78], [1.87, 1.07, 35.38], [1.87, 3.91, 35.34], [3.87, 5.46, 33.94], [1.87, 2.71, 33.94], [3.87, 2.53, 33.94], [1.88, 3.95, 32.55], [1.89, 1.1, 32.44], [3.85, 2.58, 31.16], [1.79, 5.5, 31.07], [3.93, 5.38, 31.09], [1.92, 0.97, 29.57], [1.9, 3.93, 29.73], [3.85, 5.3, 28.04], [1.77, 2.64, 28.46], [3.94, 2.49, 28.5], [1.94, 3.7, 26.94]], "largest_force_eV_per_A": 0.046}, "notes_on_the_results": {"warnings": ["BaTiO₃'s bare levels, and so the dipole, are those of its partly filled plane, and may be far from a real surface's. So may the line-up, where the crystals hardly bond.", "In r²SCAN's narrower gaps the two crystals' bands overlap, so charge that passes between them may make the offsets too small."]}, "run_times": ["structure search with the learned potential PET-MAD and D3 (55 atoms): 163 s on 16 vCPUs (AMD EPYC).", "r²SCAN+rVV10 potentials and edges of a bulk crystal in our DFT code, 2 runs (4 to 5 atoms): 5 to 17 s each on 16 vCPUs (AMD EPYC, Intel Xeon).", "HSE06 band edges of a bulk crystal in our DFT code, 2 runs (4 to 5 atoms): 7 to 19 s each on 16 vCPUs (AMD EPYC, Intel Xeon).", "r²SCAN+rVV10 relaxation of a slab in our DFT code, 5 runs (20 to 55 atoms): 20 to 119 s each on 16 vCPUs (AMD EPYC).", "r²SCAN+rVV10 single point of a slab in our DFT code, 5 runs (20 to 55 atoms): 8 to 104 s each on 16 vCPUs (AMD EPYC, Intel Xeon)."]}